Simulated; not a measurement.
{"series": "Whole layers on Hf(0001)", "what_changes": "the metal", "about": "These values are gathered from the members' own records, and the series may have further members that aren't given here. A pair of members is compared in the methods that have both. The methods disagree on it if two put it in opposite orders, each by more than any stated margin, and it's otherwise too close to tell if one is within that margin. Signs are counted likewise. A percentage is null where the mean size is within the margin. Agreement between methods doesn't show that they're right.", "quantities": [{"quantity": "layer 1's energy per atom over the bulk metal, in eV", "methods_and_checks": ["Slab DFT in our DFT code, on pseudomorphic layers in the face's smallest cell, whose stacking r²SCAN+rVV10 chose and each method relaxed (VASP's values are single points). A negative first layer wets. This method missed our own mark against measurements. In r²SCAN+rVV10 the first layer's sign gave the observed growth in 29 of 35 pairs, and wrongly said 'wets' in 1 and 'does not wet' in 5, while guessing that metals alone are wetted gets 29. Most of the latter misses are cobalt's. Real growth needn't be in equilibrium, and no nitride or carbide was among those pairs. On twelve of their own faces, metals' layers, which should be zero, were within 0.04 eV of it (about 1% of their cohesive energies). The smallest cell can hold a layer that isn't stable. "], "members": [{"member": "Ag", "note": "Its own record lists doubts.", "r²SCAN+rVV10": -0.4, "PBEsol": -0.42, "rev-vdW-DF2": -0.45, "RPBE": -0.55}, {"member": "Al", "note": "Its own record lists doubts.", "r²SCAN+rVV10": -0.58, "PBEsol": -0.53, "rev-vdW-DF2": -0.55, "RPBE": -0.48}, {"member": "Au", "note": "Its own record lists doubts.", "r²SCAN+rVV10": -0.98, "PBEsol": -0.91, "rev-vdW-DF2": -0.97, "RPBE": -1.1}, {"member": "Ir", "note": "Its own record lists doubts.", "r²SCAN+rVV10": -0.42, "PBEsol": -0.29, "rev-vdW-DF2": -0.41, "RPBE": -0.55}, {"member": "Mg", "note": "Its own record lists doubts.", "r²SCAN+rVV10": -0.48, "PBEsol": -0.45, "rev-vdW-DF2": -0.45, "RPBE": -0.4}, {"member": "Os", "note": "Its own record lists doubts.", "r²SCAN+rVV10": 0.69, "PBEsol": 0.77, "rev-vdW-DF2": 0.64, "RPBE": 0.55}, {"member": "Pd", "note": "Its own record lists doubts.", "r²SCAN+rVV10": -1.18, "PBEsol": -1.13, "rev-vdW-DF2": -1.18, "RPBE": -1.3}, {"member": "Pt", "note": "Its own record lists doubts.", "r²SCAN+rVV10": -1.33, "PBEsol": -1.19, "rev-vdW-DF2": -1.29, "RPBE": -1.42}, {"member": "Re", "note": "Its own record lists doubts.", "r²SCAN+rVV10": 1.27, "PBEsol": 1.29, "rev-vdW-DF2": 1.19, "RPBE": 1.14}, {"member": "Rh", "note": "Its own record lists doubts.", "r²SCAN+rVV10": -0.9, "PBEsol": -0.75, "rev-vdW-DF2": -0.83, "RPBE": -1.0}, {"member": "Ru", "note": "Its own record lists doubts.", "r²SCAN+rVV10": 0.05, "PBEsol": 0.16, "rev-vdW-DF2": 0.07, "RPBE": -0.08}, {"member": "Ta", "note": "Its own record lists doubts.", "r²SCAN+rVV10": 0.89, "PBEsol": 0.87, "rev-vdW-DF2": 0.85, "RPBE": 0.81}, {"member": "Ti", "note": "Its own record lists doubts.", "r²SCAN+rVV10": 0.08, "PBEsol": 0.2, "rev-vdW-DF2": 0.2, "RPBE": 0.14}, {"member": "V", "note": "Its own record lists doubts.", "r²SCAN+rVV10": 0.44, "PBEsol": 0.95, "rev-vdW-DF2": 0.88, "RPBE": 0.65}, {"member": "Zn", "note": "Its own record lists doubts.", "r²SCAN+rVV10": -0.24, "PBEsol": -0.22, "rev-vdW-DF2": -0.31, "RPBE": -0.35}, {"member": "Zr", "note": "Its own record lists doubts.", "r²SCAN+rVV10": -0.12, "PBEsol": -0.08, "rev-vdW-DF2": -0.07, "RPBE": -0.08}], "agreement": {"margin": 0.04, "all methods": {"on_each_member's_sign": {"agree": 15, "disagree": 1}, "on_each_pair's_order": {"agree": 111, "disagree": 6, "too_close_to_tell": 3}}, "PBEsol against r²SCAN+rVV10": {"on_each_member's_sign": {"agree": 16, "disagree": 0}, "on_each_pair's_order": {"agree": 115, "disagree": 2, "too_close_to_tell": 3}, "mean_difference": 0.0925, "mean_absolute_difference_as_percent_of_the_mean_size": 15.5, "mean_absolute_difference_in_changes_between_members_as_percent_of_their_mean_size": 13.0}, "rev-vdW-DF2 against r²SCAN+rVV10": {"on_each_member's_sign": {"agree": 16, "disagree": 0}, "on_each_pair's_order": {"agree": 114, "disagree": 1, "too_close_to_tell": 5}, "mean_difference": 0.0331, "mean_absolute_difference_as_percent_of_the_mean_size": 11.0, "mean_absolute_difference_in_changes_between_members_as_percent_of_their_mean_size": 12.7}, "RPBE against r²SCAN+rVV10": {"on_each_member's_sign": {"agree": 15, "disagree": 1}, "on_each_pair's_order": {"agree": 112, "disagree": 5, "too_close_to_tell": 3}, "mean_difference": -0.0506, "mean_absolute_difference_as_percent_of_the_mean_size": 17.8, "mean_absolute_difference_in_changes_between_members_as_percent_of_their_mean_size": 13.4}}}, {"quantity": "layer 2's energy per atom over the bulk metal, in eV", "methods_and_checks": ["Slab DFT in our DFT code, on pseudomorphic layers in the face's smallest cell, whose stacking r²SCAN+rVV10 chose and each method relaxed (VASP's values are single points). A negative first layer wets. This method missed our own mark against measurements. In r²SCAN+rVV10 the first layer's sign gave the observed growth in 29 of 35 pairs, and wrongly said 'wets' in 1 and 'does not wet' in 5, while guessing that metals alone are wetted gets 29. Most of the latter misses are cobalt's. Real growth needn't be in equilibrium, and no nitride or carbide was among those pairs. On twelve of their own faces, metals' layers, which should be zero, were within 0.04 eV of it (about 1% of their cohesive energies). The smallest cell can hold a layer that isn't stable. "], "members": [{"member": "Ag", "note": "Its own record lists doubts.", "r²SCAN+rVV10": 0.16, "PBEsol": 0.16, "rev-vdW-DF2": 0.12, "RPBE": 0.09}, {"member": "Al", "note": "Its own record lists doubts.", "r²SCAN+rVV10": 0.14, "PBEsol": 0.07, "rev-vdW-DF2": 0.04, "RPBE": 0.07}, {"member": "Au", "note": "Its own record lists doubts.", "r²SCAN+rVV10": 0.1, "PBEsol": 0.1, "rev-vdW-DF2": 0.06, "RPBE": 0.05}, {"member": "Ir", "note": "Its own record lists doubts.", "r²SCAN+rVV10": 1.84, "PBEsol": 1.79, "rev-vdW-DF2": 1.7, "RPBE": 1.74}, {"member": "Mg", "note": "Its own record lists doubts.", "r²SCAN+rVV10": -0.12, "PBEsol": -0.1, "rev-vdW-DF2": -0.1, "RPBE": -0.11}, {"member": "Os", "note": "Its own record lists doubts.", "r²SCAN+rVV10": 2.01, "PBEsol": 1.83, "rev-vdW-DF2": 1.76, "RPBE": 1.85}, {"member": "Pd", "note": "Its own record lists doubts.", "r²SCAN+rVV10": 0.72, "PBEsol": 0.73, "rev-vdW-DF2": 0.66, "RPBE": 0.6}, {"member": "Pt", "note": "Its own record lists doubts.", "r²SCAN+rVV10": 1.03, "PBEsol": 1.01, "rev-vdW-DF2": 0.93, "RPBE": 0.9}, {"member": "Re", "note": "Its own record lists doubts.", "r²SCAN+rVV10": 0.71, "PBEsol": 0.64, "rev-vdW-DF2": 0.64, "RPBE": 0.67}, {"member": "Rh", "note": "Its own record lists doubts.", "r²SCAN+rVV10": 1.39, "PBEsol": 1.5, "rev-vdW-DF2": 1.4, "RPBE": 1.33}, {"member": "Ru", "note": "Its own record lists doubts.", "r²SCAN+rVV10": 1.45, "PBEsol": 1.69, "rev-vdW-DF2": 1.61, "RPBE": 1.55}, {"member": "Ta", "note": "Its own record lists doubts.", "r²SCAN+rVV10": 0.16, "PBEsol": 0.13, "rev-vdW-DF2": 0.11, "RPBE": 0.15}, {"member": "Ti", "note": "Its own record lists doubts.", "r²SCAN+rVV10": 0.12, "PBEsol": 0.1, "rev-vdW-DF2": 0.1, "RPBE": 0.12}, {"member": "V", "note": "Its own record lists doubts.", "r²SCAN+rVV10": 0.35, "PBEsol": 0.3, "rev-vdW-DF2": 0.29, "RPBE": 0.35}, {"member": "Zn", "note": "Its own record lists doubts.", "r²SCAN+rVV10": 0.03, "PBEsol": 0.01, "rev-vdW-DF2": -0.02, "RPBE": -0.02}, {"member": "Zr", "note": "Its own record lists doubts.", "r²SCAN+rVV10": 0.02, "PBEsol": 0.02, "rev-vdW-DF2": 0.02, "RPBE": 0.02}], "agreement": {"margin": 0.04, "all methods": {"on_each_member's_sign": {"agree": 13, "disagree": 0, "too_close_to_tell": 3}, "on_each_pair's_order": {"agree": 105, "disagree": 1, "too_close_to_tell": 14}}, "PBEsol against r²SCAN+rVV10": {"on_each_member's_sign": {"agree": 14, "disagree": 0, "too_close_to_tell": 2}, "on_each_pair's_order": {"agree": 108, "disagree": 0, "too_close_to_tell": 12}, "mean_difference": -0.00812, "mean_absolute_difference_as_percent_of_the_mean_size": 8.6, "mean_absolute_difference_in_changes_between_members_as_percent_of_their_mean_size": 11.4}, "rev-vdW-DF2 against r²SCAN+rVV10": {"on_each_member's_sign": {"agree": 13, "disagree": 0, "too_close_to_tell": 3}, "on_each_pair's_order": {"agree": 108, "disagree": 0, "too_close_to_tell": 12}, "mean_difference": -0.0494, "mean_absolute_difference_as_percent_of_the_mean_size": 11.3, "mean_absolute_difference_in_changes_between_members_as_percent_of_their_mean_size": 11.5}, "RPBE against r²SCAN+rVV10": {"on_each_member's_sign": {"agree": 14, "disagree": 0, "too_close_to_tell": 2}, "on_each_pair's_order": {"agree": 108, "disagree": 0, "too_close_to_tell": 12}, "mean_difference": -0.0469, "mean_absolute_difference_as_percent_of_the_mean_size": 9.4, "mean_absolute_difference_in_changes_between_members_as_percent_of_their_mean_size": 9.4}}}, {"quantity": "the first layer buried under the substrate's top one, over lying on it, in eV per atom", "methods_and_checks": ["Slab DFT in our DFT code, on pseudomorphic layers in the face's smallest cell, whose stacking r²SCAN+rVV10 chose and each method relaxed (VASP's values are single points). A negative first layer wets. This method missed our own mark against measurements. In r²SCAN+rVV10 the first layer's sign gave the observed growth in 29 of 35 pairs, and wrongly said 'wets' in 1 and 'does not wet' in 5, while guessing that metals alone are wetted gets 29. Most of the latter misses are cobalt's. Real growth needn't be in equilibrium, and no nitride or carbide was among those pairs. On twelve of their own faces, metals' layers, which should be zero, were within 0.04 eV of it (about 1% of their cohesive energies). The smallest cell can hold a layer that isn't stable. "], "members": [{"member": "Ag", "note": "Its own record lists doubts.", "r²SCAN+rVV10": 0.96, "PBEsol": 0.88, "rev-vdW-DF2": 0.9, "RPBE": 1.02}, {"member": "Al", "note": "Its own record lists doubts.", "r²SCAN+rVV10": 0.33, "PBEsol": 0.29, "rev-vdW-DF2": 0.31, "RPBE": 0.25}, {"member": "Au", "note": "Its own record lists doubts.", "r²SCAN+rVV10": 0.63, "PBEsol": 0.57, "rev-vdW-DF2": 0.61, "RPBE": 0.74}, {"member": "Ir", "note": "Its own record lists doubts.", "r²SCAN+rVV10": -0.45, "PBEsol": -0.43, "rev-vdW-DF2": -0.4, "RPBE": -0.32}, {"member": "Mg", "note": "Its own record lists doubts.", "r²SCAN+rVV10": 0.95, "PBEsol": 0.93, "rev-vdW-DF2": 0.92, "RPBE": 0.82}, {"member": "Os", "note": "Its own record lists doubts.", "r²SCAN+rVV10": -0.68, "PBEsol": -0.64, "rev-vdW-DF2": -0.61, "RPBE": -0.53}, {"member": "Pd", "note": "Its own record lists doubts.", "r²SCAN+rVV10": 0.6, "PBEsol": 0.55, "rev-vdW-DF2": 0.58, "RPBE": 0.7}, {"member": "Pt", "note": "Its own record lists doubts.", "r²SCAN+rVV10": 0.17, "PBEsol": 0.18, "rev-vdW-DF2": 0.21, "RPBE": 0.3}, {"member": "Re", "note": "Its own record lists doubts.", "r²SCAN+rVV10": -1.03, "PBEsol": -0.92, "rev-vdW-DF2": -0.88, "RPBE": -0.83}, {"member": "Rh", "note": "Its own record lists doubts.", "r²SCAN+rVV10": -0.08, "PBEsol": -0.13, "rev-vdW-DF2": -0.1, "RPBE": 0.03}, {"member": "Ru", "note": "Its own record lists doubts.", "r²SCAN+rVV10": -0.46, "PBEsol": -0.44, "rev-vdW-DF2": -0.42, "RPBE": -0.32}, {"member": "Ta", "note": "Its own record lists doubts.", "r²SCAN+rVV10": -0.36, "PBEsol": -0.34, "rev-vdW-DF2": -0.33, "RPBE": -0.31}, {"member": "Ti", "note": "Its own record lists doubts.", "r²SCAN+rVV10": 0.05, "PBEsol": -0.1, "rev-vdW-DF2": -0.1, "RPBE": -0.03}, {"member": "V", "note": "Its own record lists doubts.", "r²SCAN+rVV10": 0.06, "PBEsol": -0.22, "rev-vdW-DF2": -0.19, "RPBE": -0.05}, {"member": "Zn", "note": "Its own record lists doubts.", "r²SCAN+rVV10": 0.38, "PBEsol": 0.4, "rev-vdW-DF2": 0.45, "RPBE": 0.48}, {"member": "Zr", "note": "Its own record lists doubts.", "r²SCAN+rVV10": 0.14, "PBEsol": 0.11, "rev-vdW-DF2": 0.1, "RPBE": 0.1}], "agreement": {"margin": 0.04, "all methods": {"on_each_member's_sign": {"agree": 13, "disagree": 2, "too_close_to_tell": 1}, "on_each_pair's_order": {"agree": 110, "disagree": 4, "too_close_to_tell": 6}}, "PBEsol against r²SCAN+rVV10": {"on_each_member's_sign": {"agree": 14, "disagree": 2}, "on_each_pair's_order": {"agree": 113, "disagree": 1, "too_close_to_tell": 6}, "mean_difference": -0.0325, "mean_absolute_difference_as_percent_of_the_mean_size": 13.6, "mean_absolute_difference_in_changes_between_members_as_percent_of_their_mean_size": 13.9}, "rev-vdW-DF2 against r²SCAN+rVV10": {"on_each_member's_sign": {"agree": 14, "disagree": 2}, "on_each_pair's_order": {"agree": 113, "disagree": 1, "too_close_to_tell": 6}, "mean_difference": -0.01, "mean_absolute_difference_as_percent_of_the_mean_size": 14.5, "mean_absolute_difference_in_changes_between_members_as_percent_of_their_mean_size": 15.0}, "RPBE against r²SCAN+rVV10": {"on_each_member's_sign": {"agree": 13, "disagree": 1, "too_close_to_tell": 2}, "on_each_pair's_order": {"agree": 110, "disagree": 3, "too_close_to_tell": 7}, "mean_difference": 0.0525, "mean_absolute_difference_as_percent_of_the_mean_size": 23.5, "mean_absolute_difference_in_changes_between_members_as_percent_of_their_mean_size": 17.8}}}]}